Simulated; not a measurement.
{"formula": "Sr3In2As4", "space_group": "C2/c", "property": "Bader charges", "method": {"name": "r²SCAN+rVV10, with Bader's analysis of the density", "program": "our DFT code", "known_error": "In our tests on over 100 crystals, our DFT code's and VASP's mean charges of an element differed by 0.01 e in the median, and by about 0.3 e at most, in perchlorates, where our DFT code's match a calculation with all the electrons."}, "notes": ["Sites are numbered by element in the order of the structure's list, and are given only where an element's atoms differ by 0.05 e or more.", "A Bader charge is not an oxidation state: in a salt it's usually smaller, and in an alloy it also counts how the atoms share the space.", "Our own script averages the atoms' charges, and gives any maximum of the density on a bond between two like atoms of a non-metal or metalloid to those atoms."], "caution": "The crystal's structure or ground state is in some doubt; see the notes after the results.", "structure": {"cell": {"a": 13.756, "b": 10.799, "c": 7.013, "beta": 91.74}, "sites": [["Sr", "4e", 0, 0.0987, 0.25], ["Sr", "8f", 0.1221, 0.3731, 0.968], ["In", "8f", 0.2028, 0.1239, 0.592], ["As", "8f", 0.1085, 0.3317, 0.4732], ["As", "8f", 0.1524, 0.0926, 0.9464]], "relaxed_in": "r²SCAN+rVV10", "starting_structure": "a guess, made by putting other elements into another crystal's structure, and relaxing or resizing it with learned potentials"}, "values": {"mean_charges_e": {"Sr": 1.45, "In": 0.7, "As": -1.43}, "charges_of_unlike_sites_e": {"As1": -1.47, "As2": -1.4}, "mean_basin_volumes_Å3": {"Sr": 20.7, "In": 22.3, "As": 38.4}}, "ground_state": {"method": "r²SCAN+rVV10", "program": "our DFT code", "energy_above_hull_meV_per_atom": 22, "magnetic_order": "none"}, "notes_on_the_results": {"notes": ["The remaining notes are on the crystal's structure and ground state.", "The crystal lies 22 meV per atom above another structure of this formula, one built by analogy with a form of Sr₃In₂P₄, in space group Pnnm.", "At its size, the gap in r²SCAN+rVV10 is typically 20 to 40% too narrow, by our tests, and can be under half the real one."]}, "run_times": {"this_property": ["Our DFT code, r²SCAN+rVV10 single point with Bader charges (18 atoms, 90 k-points): 23 s on 16 vCPUs (AMD EPYC)."]}}